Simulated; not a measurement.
{"series": "Adsorption of SiH3(NMe2) on H-ended (100) faces, beyond DFT", "what_changes": "the semiconductor", "about": "These values are gathered from the members' own records, and the series may have further members that aren't given here. A pair of members is compared in the methods that have both. The methods disagree on it if two put it in opposite orders, each by more than any stated margin, and it's otherwise too close to tell if one is within that margin. Signs are counted likewise. A percentage is null where the mean size is within the margin. Agreement between methods doesn't show that they're right.", "quantities": [{"quantity": "adsorption energy, in eV", "methods_and_checks": ["Plane-wave PAW DFT, with one adsorbate in a periodic slab's cell. A learned potential proposed the poses, r²SCAN+rVV10 relaxed the best, and the other functionals took its lowest structure, which they relaxed again on metals and left as it was elsewhere, so another form may be lower in them. Each value is for the lowest structure found in which the adsorbate stays whole, counted from the clean slab and the free adsorbate, and is negative for binding. A member that reacted in every start, or in effect in its lowest structure, is missing. Reactions weren't searched for and no barrier was calculated, so a member with no remark on a lower product may be only metastable too. Members can also differ in their cell, as each one's coverage shows, and unlike surfaces in their slab's thickness and in how fully they're ended. The methods beyond DFT are single points on r²SCAN+rVV10's structures. The RPA takes the whole slab and PBEsol's orbitals, and rSE adds renormalised single excitations. A CCSD(T)-corrected value is RPA+rSE's on the slab, or failing that r²SCAN+rVV10's, plus CCSD(T)'s difference from it on a capped cluster."], "members": [{"member": "Si(100)-(2×1), with one H on each dimer atom", "note": "0.8 per nm²; no bond to the surface; in r²SCAN+rVV10 its class is unchecked against measurements; in RPA+rSE its class is unchecked against measurements", "RPA+rSE": -0.37, "RPA": -0.27, "r²SCAN+rVV10": -0.35, "rev-vdW-DF2": -0.36, "RPBE-D3": -0.33, "HSE06-D3": -0.49, "ωB97M-V": -0.46}, {"member": "Si₀.₅Ge₀.₅(100)-(2×1), with one H on each dimer atom", "note": "0.8 per nm²; no bond to the surface; in r²SCAN+rVV10 its class is unchecked against measurements; in RPA+rSE its class is unchecked against measurements", "RPA+rSE": -0.38, "RPA": -0.28, "r²SCAN+rVV10": -0.36, "rev-vdW-DF2": -0.36, "RPBE-D3": -0.34, "HSE06-D3": -0.5, "ωB97M-V": -0.47}], "agreement": {"margin": 0.05, "all methods": {"on_each_member's_sign": {"agree": 2, "disagree": 0}, "on_each_pair's_order": {"agree": 0, "disagree": 0, "too_close_to_tell": 1}}, "RPA against RPA+rSE": {"on_each_member's_sign": {"agree": 2, "disagree": 0}, "on_each_pair's_order": {"agree": 0, "disagree": 0, "too_close_to_tell": 1}, "mean_difference": 0.1, "mean_absolute_difference_as_percent_of_the_mean_size": 26.7, "mean_absolute_difference_in_changes_between_members_as_percent_of_their_mean_size": null}, "r²SCAN+rVV10 against RPA+rSE": {"on_each_member's_sign": {"agree": 2, "disagree": 0}, "on_each_pair's_order": {"agree": 0, "disagree": 0, "too_close_to_tell": 1}, "mean_difference": 0.02, "mean_absolute_difference_as_percent_of_the_mean_size": 5.3, "mean_absolute_difference_in_changes_between_members_as_percent_of_their_mean_size": null}, "rev-vdW-DF2 against RPA+rSE": {"on_each_member's_sign": {"agree": 2, "disagree": 0}, "on_each_pair's_order": {"agree": 0, "disagree": 0, "too_close_to_tell": 1}, "mean_difference": 0.015, "mean_absolute_difference_as_percent_of_the_mean_size": 4.0, "mean_absolute_difference_in_changes_between_members_as_percent_of_their_mean_size": null}, "RPBE-D3 against RPA+rSE": {"on_each_member's_sign": {"agree": 2, "disagree": 0}, "on_each_pair's_order": {"agree": 0, "disagree": 0, "too_close_to_tell": 1}, "mean_difference": 0.04, "mean_absolute_difference_as_percent_of_the_mean_size": 10.7, "mean_absolute_difference_in_changes_between_members_as_percent_of_their_mean_size": null}, "HSE06-D3 against RPA+rSE": {"on_each_member's_sign": {"agree": 2, "disagree": 0}, "on_each_pair's_order": {"agree": 0, "disagree": 0, "too_close_to_tell": 1}, "mean_difference": -0.12, "mean_absolute_difference_as_percent_of_the_mean_size": 32.0, "mean_absolute_difference_in_changes_between_members_as_percent_of_their_mean_size": null}, "ωB97M-V against RPA+rSE": {"on_each_member's_sign": {"agree": 2, "disagree": 0}, "on_each_pair's_order": {"agree": 0, "disagree": 0, "too_close_to_tell": 1}, "mean_difference": -0.09, "mean_absolute_difference_as_percent_of_the_mean_size": 24.0, "mean_absolute_difference_in_changes_between_members_as_percent_of_their_mean_size": null}}}]}